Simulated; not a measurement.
{"series": "Pairs of a vacancy of Ga with a defect on a site of As in zinc-blende GaAs, at the charge -2", "what_changes": "the partner", "about": "These values are gathered from the members' own records, and the series may have further members that aren't given here. A pair of members is compared in the methods that have both. The methods disagree on it if two put it in opposite orders, each by more than any stated margin, and it's otherwise too close to tell if one is within that margin. Signs are counted likewise. A percentage is null where the mean size is within the margin. Agreement between methods doesn't show that they're right.", "quantities": [{"quantity": "the relaxation volume with the Fermi level tied to the valence band's edge, in Å³", "methods_and_checks": ["Plane-wave PAW DFT, from supercells' stresses, with each method on its own lattice. Against measurements, and as a share of their mean size, HSE06 missed the volumes of 12 dopants in Si, Ge, GaAs and diamond by 20% on average, the pressure shifts of 16 levels in Si, Ge, GaAs and InP by 19%, and the traceless dipoles of 6 defects in Si and diamond by 26%, with every clear sign right. Most of those levels' shifts are largely the band's own. No other host was checked, and so no oxide or nitride."], "members": [{"member": "N on a site of As", "HSE06": -30.8, "DD-r²SCAN": -30.6, "r²SCAN": -32.0}, {"member": "O on a site of As", "HSE06": -31.3, "DD-r²SCAN": -30.8, "r²SCAN": -31.1}, {"member": "S on a site of As", "HSE06": -16.9, "DD-r²SCAN": -16.2, "r²SCAN": -16.9}, {"member": "Se on a site of As", "HSE06": -12.9, "DD-r²SCAN": -12.1, "r²SCAN": -12.7}, {"member": "Si on a site of As", "HSE06": -13.6, "DD-r²SCAN": -13.3, "r²SCAN": -14.5}, {"member": "Te on a site of As", "HSE06": -5.5, "DD-r²SCAN": -4.3, "r²SCAN": -4.8}, {"member": "a vacancy of As", "HSE06": -24.7, "DD-r²SCAN": -24.2, "r²SCAN": -24.9}], "agreement": {"margin": 0.7, "all methods": {"on_each_member's_sign": {"agree": 7, "disagree": 0}, "on_each_pair's_order": {"agree": 19, "disagree": 0, "too_close_to_tell": 2}}, "DD-r²SCAN against HSE06": {"on_each_member's_sign": {"agree": 7, "disagree": 0}, "on_each_pair's_order": {"agree": 19, "disagree": 0, "too_close_to_tell": 2}, "mean_difference": 0.6, "mean_absolute_difference_as_percent_of_the_mean_size": 3.1, "mean_absolute_difference_in_changes_between_members_as_percent_of_their_mean_size": 3.4}, "r²SCAN against HSE06": {"on_each_member's_sign": {"agree": 7, "disagree": 0}, "on_each_pair's_order": {"agree": 19, "disagree": 0, "too_close_to_tell": 2}, "mean_difference": -0.171, "mean_absolute_difference_as_percent_of_the_mean_size": 2.5, "mean_absolute_difference_in_changes_between_members_as_percent_of_their_mean_size": 6.7}}}]}